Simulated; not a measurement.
{"subject": "a clean grain boundary", "material": "NiSi2 (fluorite)", "boundary": "Σ3 (111)[1-10] symmetric tilt boundary", "method": "Plane-wave PAW DFT in our DFT code, at 0 K, without vibrations or spin–orbit coupling. The cell is a periodic bicrystal of 30 atoms, with two equivalent boundaries about 16 Å apart. r²SCAN relaxed its atoms (to 0.01 eV/Å, from a shaken start in place of the program's test for saddles) and its third vector, with the other two held at r²SCAN's bulk lattice. The boundary's energy is the bicrystal's excess over the perfect crystal, on the same k-points in the plane. The work of separation is the energy to part one boundary into two faces in the same repeat, so it has no plastic work and no larger reconstruction. The faces are as the cut leaves them, and may keep part of the boundary. r²SCAN relaxed the faces on a coarser mesh, and their energy is on the bicrystal's. The values in PBEsol and RPBE are single points on r²SCAN's structures, scaled evenly to each method's own bulk volume. The bicrystal's mesh has 288 k-points, a Gaussian smearing of 0.15 eV is extrapolated to none, and the smooth cutoff's middle is 480 eV in r²SCAN, 450 eV in PBEsol and 450 eV in RPBE. The search for lower electronic states was on for these energies.", "search": "Potentials only proposed the structures. 7,980 trials, many with annealing, varied the grains' slide and the boundary's number of atoms, in repeats of up to 8 coincidence cells, at the crystal's own composition. Most ran on the learned potential NEP89, and the learned potential PET-MAD ranked the best. The first two searches, which were independent, did not end on the same energy. r²SCAN relaxed 4 candidates, and this is the lowest that ended soundly, or the simplest within 0.003 J/m² plus 0.7% of it. The cut is the weakest that the potential found among 9 flat and wavy ones.", "lab_check": "Our energies of conducting compounds' boundaries have no lab check, as we found no usable measurement.", "our_tests": "These are of samples from all our crystals. Of 62 boundaries searched again, about three times as long and from other seeds, 4 fell by 3 to 5% in energy and no other by over 1%. In 30, grains 1.7 times as thick changed the energy by 1.3% on average (at most 6.5%), and the excess volume by 0.03 Å (10% of its mean). Relaxing 13 again, with no symmetry and the program's own tolerances and test for saddles, left 12 within 0.5%, while one grain of the other transformed. On six, VASP's r²SCAN was within 3% of our DFT code's in the work of separation, and in the energy within 4%, or 0.003 J/m² for a twin of 0.02.", "doubts": ["Its work of separation is an upper bound, as a larger repeat or a further search may find a weaker cut."], "geometry": {"relation": "The upper grain is the lower one turned by 180° about the boundary's normal.", "disorientation_deg": 60.0, "lower_grain's_directions": {"x": "[1-10]", "y": "[11-2]"}, "r²SCAN_lattice_constants_A": [5.386, 5.386, 5.386], "in_series": ["symmetric tilt about [1-10], at 109.5° (the tilt angle, which is 0° on (001))", "symmetric tilt about [11-2], at 180.0° (the tilt angle, which is 0° on (1-10))", "twist on (111), at 60.0° (the twist angle)", "the misorientation of the (111) twin, on other planes through [1-10], at 0.0° (the plane's inclination to (111))"]}, "boundary_energy_J_m2": {"r²SCAN": 0.639, "PBEsol": 0.862, "RPBE": 0.629}, "work_of_separation_J_m2": {"r²SCAN": 1.59, "PBEsol": 1.54, "RPBE": 1.1}, "agreement": "The methods agree on the sign of the boundary's energy, and span 36% of r²SCAN's value. The methods agree on the sign of the work of separation, and span 31% of r²SCAN's value.", "r²SCAN_form": {"about": "A bond joins unlike atoms within 2.92 Å, so any between like atoms go uncounted. An atom is disturbed if its nearest shells, of twelve or more atoms, lie, as a root mean square, over a tenth of the shortest bond from their places in either grain. A hole's radius is the distance from its middle to the nearest nucleus. Counts are for one boundary.", "excess_volume_A3_per_A2": 0.82, "repeat_in_coincidence_cells": 1, "repeat's_area_A2": 12.6, "the_boundary's_plane_is": "a mirror", "disturbed_atoms_per_nm2": 47.8, "net_bonds_missing_per_nm2": 15.9, "bonds_cut_in_separation_per_nm2": 0.0, "shortest_distances_A": {"bicrystal": {"Ni–Ni": 3.75, "Ni–Si": 2.23, "Si–Si": 2.4}, "bulk": {"Ni–Ni": 3.81, "Ni–Si": 2.33, "Si–Si": 2.69}}, "roomiest_hole's_radius_A": {"bicrystal": 2.51, "bulk": 2.33}}, "r²SCAN_sites": {"about": "The 3 most disturbed of the boundary's unlike sites, and then the bulk's.", "columns": ["element", "height_over_the_boundary_A", "in_each_repeat", "bonds", "shortest_bond_A", "mean_bond_A", "voronoi_volume_A3", "bader_charge_e"], "rows": [["Si", 1.2, 2, 3, 2.37, 2.37, 17.7, 0.29], ["Ni", 2.08, 2, 7, 2.23, 2.31, 12.6, -0.97], ["Si", 2.66, 2, 4, 2.27, 2.32, 13.9, 0.6], ["Ni", "bulk", null, 8, 2.33, 2.33, 11.0, -0.98], ["Si", "bulk", null, 4, 2.33, 2.33, 14.0, 0.49]]}, "r²SCAN_other_forms": [{"repeat_in_coincidence_cells": 3, "boundary_energy_J_m2": 0.762, "excess_volume_A3_per_A2": 0.29}, {"repeat_in_coincidence_cells": 6, "boundary_energy_J_m2": 0.779, "excess_volume_A3_per_A2": 0.3}], "r²SCAN_structure": {"about": "The relaxed bicrystal, in Cartesian Å. One boundary lies at z = 16.37, and the other at about 0.", "cell": [[3.809, 0.0, 0.0], [1.904, 3.298, 0.0], [0.0, 0.0, 32.734]], "atoms": ["Si 1.90 0.00 1.20", "Ni 1.90 2.20 2.08", "Si 3.81 1.10 2.66", "Si 1.90 2.20 4.31", "Ni 3.81 1.10 5.12", "Si 1.90 0.00 5.83", "Si 3.81 1.10 7.42", "Ni 1.90 0.00 8.18", "Si 1.90 2.20 8.95", "Si 1.90 0.00 10.53", "Ni 1.90 2.20 11.25", "Si 3.81 1.10 12.06", "Si 1.90 2.20 13.71", "Ni 3.81 1.10 14.29", "Si 1.90 0.00 15.17", "Si 1.90 0.00 17.57", "Ni 3.81 1.10 18.45", "Si 1.90 2.20 19.03", "Si 3.81 1.10 20.68", "Ni 1.90 2.20 21.48", "Si 1.90 0.00 22.20", "Si 1.90 2.20 23.78", "Ni 1.90 0.00 24.55", "Si 3.81 1.10 25.32", "Si 1.90 0.00 26.90", "Ni 3.81 1.10 27.62", "Si 1.90 2.20 28.43", "Si 3.81 1.10 30.08", "Ni 1.90 2.20 30.65", "Si 1.90 0.00 31.53"]}, "run_times": ["search for the boundary's low forms, on the learned potential NEP89 (in LAMMPS) and the learned potential PET-MAD, 5 runs: 1,223 to 1,499 s each on 16 vCPUs (AMD EPYC, Intel Xeon).", "r²SCAN relaxation of the bulk, in our DFT code (3 atoms): 19 s on 16 vCPUs (AMD EPYC).", "r²SCAN relaxation of one form of the boundary, with single points of it and of the perfect crystal, in our DFT code, 2 runs (84 atoms): 181 to 215 s each on 16 vCPUs (AMD EPYC).", "r²SCAN relaxation of one form of the boundary, with single points of it and of the perfect crystal, in our DFT code (168 atoms): 179 s on 32 vCPUs (AMD EPYC).", "r²SCAN relaxation of one form of the boundary, with single points of it and of the perfect crystal, in our DFT code (30 atoms): 71 s on 8 vCPUs (AMD EPYC).", "choice of the supercell (210 atoms): 1 s on 16 vCPUs (Intel Xeon).", "r²SCAN relaxation of the boundary's supercell, in our DFT code, 2 runs (210 atoms): 41 to 104 s each on 16 vCPUs (AMD EPYC).", "search for the weakest cut, on the learned potential PET-MAD (30 atoms): 28 s on 16 vCPUs (AMD EPYC).", "r²SCAN relaxation and single point of the cleaved cell, in our DFT code (30 atoms): 115 s on 16 vCPUs (AMD EPYC).", "r²SCAN single points of the bicrystal and the perfect crystal, in our DFT code, 2 runs (15 to 84 atoms): 132 to 479 s each on 16 vCPUs (AMD EPYC).", "PBEsol relaxation of the bulk, in our DFT code (3 atoms): 17 s on 16 vCPUs (AMD EPYC).", "PBEsol single points of the bicrystal and the perfect crystal, in our DFT code (30 atoms): 73 s on 8 vCPUs (AMD EPYC).", "PBEsol single point of the cleaved cell, in our DFT code (30 atoms): 37 s on 16 vCPUs (AMD EPYC).", "RPBE relaxation of the bulk, in our DFT code (3 atoms): 24 s on 16 vCPUs (AMD EPYC).", "RPBE single points of the bicrystal and the perfect crystal, in our DFT code (30 atoms): 89 s on 8 vCPUs (AMD EPYC).", "RPBE single point of the cleaved cell, in our DFT code (30 atoms): 40 s on 16 vCPUs (AMD EPYC).", "r²SCAN single points of the bicrystal and the perfect crystal, in our DFT code (168 atoms): 464 s on 32 vCPUs (AMD EPYC)."]}